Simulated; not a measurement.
{"formula": "Sc3Pd3In2Sn", "space_group": "Amm2", "property": "Bader charges", "method": {"name": "r²SCAN, with Bader's analysis of the density", "program": "our DFT code", "known_error": "In our tests on over 100 crystals, our DFT code's and VASP's mean charges of an element differed by 0.01 e in the median, and by about 0.3 e at most, in perchlorates, where our DFT code's match a calculation with all the electrons."}, "notes": ["Sites are numbered by element in the order of the structure's list, and are given only where an element's atoms differ by 0.05 e or more.", "A Bader charge is not an oxidation state: in a salt it's usually smaller, and in an alloy it also counts how the atoms share the space.", "Our own script averages the atoms' charges, and gives any maximum of the density on a bond between two like atoms of a non-metal or metalloid to those atoms.", "Electrons between the atoms, as in an electride, count as an atom's unless the density has a maximum there.", "The values leave out spin–orbit coupling."], "values": {"mean_charges_e": {"Sc": 1.58, "Pd": -1.35, "In": -0.21, "Sn": -0.25}, "charges_of_unlike_sites_e": {"Pd1": -1.12, "Pd2": -1.47}, "mean_basin_volumes_Å3": {"Sc": 11.7, "Pd": 23.6, "In": 22.2, "Sn": 23.4}}, "structure": {"cell": {"a": 3.432, "b": 13.181, "c": 7.679}, "sites": [["Sc", "2a", 0, 0, 0], ["Sc", "4d", 0, 0.1993, 0.4147], ["Pd", "2a", 0, 0, 0.6027], ["Pd", "4e", 0.5, 0.1657, 0.1104], ["In", "4e", 0.5, 0.1378, 0.7487], ["Sn", "2b", 0.5, 0, 0.3325]], "relaxed_in": "r²SCAN", "starting_structure": "a guess, made by putting other elements into another crystal's structure, and relaxing or resizing it with learned potentials"}, "ground_state": {"method": "r²SCAN", "program": "our DFT code", "energy_above_hull_meV_per_atom": 0, "magnetic_order": "none"}, "run_times": {"this_property": ["Our DFT code, r²SCAN single point with Bader charges (9 atoms, 528 k-points): 62 s on 4 vCPUs (AMD EPYC)."]}}